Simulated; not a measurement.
{"material": "amorphous Ge₃₅Te₆₅", "family": "chalcogenide glasses", "design": {"Ge": 35, "As": 0, "Sb": 0, "Si": 0, "Ga": 0, "chalcogens": {"Te": 100}}, "nominal_atomic_percent": {"Ge": 35, "Te": 65.0}, "method": "One small cell of this glass, which a learned potential quenched from the melt. r²SCAN-D3 in the DFT code relaxed the atoms without spin, in a cell whose volume the potential had set, and HSE06 was run on the result. A gap lies between a cell's highest filled and lowest empty levels at Γ. The gap without tail states leaves about four orbitals per hundred atoms out of each band. The formation energy is from the elements' crystals, with no correction. The quench is many orders of magnitude faster than any real melt's, and the glass has no hydrogen or pores, so a deposited film may be denser or lighter. This composition may crystallise or unmix when it is really melted. In tests r²SCAN-D3 lowered the potential's resting cells by 20 to 75 meV/atom, so the potential's structures are approximate.", "check_against_measurements": "None of these values has been checked against measurements.", "atoms_in_the_cell": {"Ge": 28, "Te": 52}, "shows_crystalline_order": false, "formation_energy_ev_per_atom": 0.047, "r2scan_gap_ev": 0.475, "r2scan_gap_without_tail_states_ev": 0.894, "hse06_gap_ev": 0.712, "hse06_gap_without_tail_states_ev": 1.216, "relaxation": {"converged": true, "steps": 14, "energy_change_ev": -1.88, "largest_force_left_ev_per_angstrom": 0.043}, "structure_from_the_learned_potential": {"cubic_cell_side_angstrom": 13.941, "positions_angstrom": {"Ge": [[6.889, 7.129, 7.003], [2.945, 12.671, 11.037], [9.912, 8.675, 8.903], [8.344, 3.632, 7.538], [11.691, 6.513, 12.964], [13.494, 5.037, 4.342], [6.314, 4.834, 0.92], [2.172, 11.352, 4.311], [5.573, 13.22, 3.244], [5.522, 9.899, 9.071], [4.481, 8.795, 12.429], [1.365, 2.127, 5.786], [11.581, 13.014, 1.16], [12.234, 3.505, 2.19], [8.673, 4.188, 12.156], [8.206, 7.821, 10.546], [8.73, 1.57, 2.163], [4.702, 5.5, 4.411], [5.588, 9.547, 4.437], [1.51, 7.047, 11.254], [10.508, 0.718, 8.371], [4.014, 13.177, 6.827], [0.333, 0.052, 8.518], [0.474, 8.551, 1.258], [2.009, 5.699, 7.444], [4.727, 13.305, 0.655], [8.322, 13.857, 0.327], [13.743, 8.403, 5.07]], "Te": [[1.603, 6.77, 4.068], [10.392, 10.939, 2.247], [6.305, 6.369, 9.423], [3.882, 3.934, 6.435], [10.478, 13.748, 12.859], [3.46, 11.268, 13.246], [6.522, 2.039, 8.49], [9.057, 6.891, 12.878], [6.942, 9.976, 11.435], [0.146, 8.768, 7.626], [2.983, 13.889, 3.99], [7.801, 11.506, 1.383], [11.927, 4.073, 12.044], [11.215, 0.953, 3.021], [10.701, 12.243, 7.347], [6.348, 11.826, 5.514], [5.925, 7.433, 1.26], [6.291, 0.495, 12.809], [8.839, 4.084, 1.402], [2.638, 1.253, 11.69], [12.913, 7.966, 11.113], [5.923, 4.405, 12.333], [4.463, 3.694, 2.308], [7.584, 8.211, 3.322], [7.533, 5.11, 5.461], [2.709, 1.108, 0.539], [6.959, 1.412, 4.047], [5.073, 12.577, 9.426], [13.447, 10.243, 13.285], [10.849, 10.961, 9.755], [12.546, 1.431, 9.842], [2.434, 10.98, 6.883], [8.492, 0.865, 10.061], [2.588, 1.382, 8.386], [4.515, 8.014, 6.284], [0.169, 12.662, 0.638], [13.601, 10.665, 3.739], [0.66, 11.873, 10.0], [3.7, 9.979, 2.684], [13.575, 0.022, 6.028], [13.637, 2.994, 13.875], [10.208, 2.281, 6.323], [11.459, 7.086, 5.001], [13.723, 4.12, 6.887], [1.96, 4.817, 10.039], [8.528, 9.141, 6.76], [0.86, 2.884, 3.141], [11.821, 6.966, 8.042], [3.012, 8.986, 10.121], [2.279, 6.932, 13.748], [9.656, 4.823, 9.506], [12.226, 6.903, 1.522]]}}, "structure_relaxed_by_dft": {"cubic_cell_side_angstrom": 13.941, "positions_angstrom": {"Ge": [[6.817, 7.226, 7.136], [2.795, 12.708, 11.136], [9.824, 8.809, 9.006], [8.211, 3.609, 7.573], [11.953, 6.298, 12.762], [13.289, 5.12, 4.541], [6.372, 4.597, 1.239], [2.146, 11.404, 4.197], [5.4, 13.367, 3.158], [5.49, 9.614, 9.237], [4.514, 8.86, 12.71], [1.291, 2.325, 5.881], [11.597, 12.941, 0.672], [12.151, 3.102, 2.11], [8.648, 4.084, 12.315], [8.218, 7.866, 10.691], [8.707, 1.359, 2.074], [4.919, 5.536, 4.593], [5.433, 9.473, 4.483], [1.752, 6.861, 11.343], [10.304, 0.552, 7.963], [3.908, 13.348, 7.15], [0.088, 0.008, 8.42], [0.607, 8.479, 1.316], [2.15, 5.763, 7.669], [4.86, 13.447, 0.575], [8.35, 13.781, 0.122], [13.738, 8.658, 5.119]], "Te": [[1.438, 6.818, 4.277], [10.668, 10.487, 0.653], [6.226, 6.508, 9.573], [4.008, 4.049, 6.621], [10.443, 0.218, 12.618], [3.464, 11.383, 13.424], [6.275, 1.953, 8.222], [9.318, 6.791, 12.844], [7.006, 10.036, 11.551], [0.027, 9.371, 7.63], [2.901, 13.932, 3.881], [8.122, 11.539, 1.418], [12.068, 3.848, 11.938], [11.112, 0.468, 2.836], [11.204, 12.102, 7.323], [6.327, 11.826, 5.092], [6.354, 7.235, 1.175], [6.345, 0.594, 12.664], [8.979, 3.988, 1.776], [2.96, 1.344, 11.716], [13.17, 7.795, 10.99], [5.923, 4.651, 12.606], [4.41, 3.69, 2.682], [7.531, 8.297, 3.432], [7.683, 5.297, 5.554], [2.859, 1.186, 0.56], [7.154, 1.151, 4.163], [4.898, 12.454, 9.543], [13.643, 10.232, 13.279], [10.597, 11.116, 9.888], [12.186, 1.491, 9.495], [2.434, 10.967, 6.779], [8.167, 0.28, 9.445], [2.357, 1.317, 8.494], [4.436, 8.084, 6.503], [0.223, 12.736, 0.491], [13.607, 10.792, 3.603], [0.446, 11.98, 10.137], [3.568, 9.726, 2.708], [13.503, 0.184, 5.855], [13.654, 2.794, 13.888], [10.008, 2.393, 6.111], [11.296, 7.656, 5.178], [13.801, 4.305, 7.131], [2.334, 4.675, 10.2], [8.233, 9.431, 7.052], [0.703, 3.087, 3.228], [11.791, 7.266, 7.928], [2.962, 9.077, 10.446], [2.355, 6.828, 13.831], [9.521, 4.448, 9.65], [12.387, 6.783, 1.328]]}}, "run_times": ["a learned potential's quench at 0.5 K/ps in LAMMPS, 4 melts to a run, 4 runs (400 atoms): 8,235 to 8,258 s each on 4 vCPUs (AMD EPYC).", "a learned potential's quench of 6 small cells in LAMMPS (80 atoms): 218 s on 4 vCPUs (AMD EPYC).", "r²SCAN-D3 relaxation, 6 runs (80 atoms): 145 to 520 s each on 16 vCPUs (AMD EPYC, Intel Xeon).", "r²SCAN-D3 single point, 6 runs (80 atoms): 10 to 17 s each on 16 vCPUs (AMD EPYC).", "HSE06 single point, 6 runs (80 atoms): 27 to 56 s each on 16 vCPUs (AMD EPYC)."]}